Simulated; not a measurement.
{"material": "R-3m Ca₂PI(10-14) on P4/nmm AgLaOS(102)", "family": "junctions of semiconductors and insulators", "design": {"substrate": "AgLaOS", "film": "Ca2PI", "fit": 1}, "method": "One abrupt interface between two stoichiometric slabs in vacuum, at 0 K, with the film strained to the substrate. Each crystal was relaxed beforehand in r²SCAN+rVV10 in VASP. The learned potential PET-MAD ranked its faces and endings, and with D3 chose the arrangement, and but for a ferromagnet set the film's thinning and inner displacements and each slab's far face, which DFT holds as they are. r²SCAN+rVV10 in our DFT code (PAW, 480 eV, dipole correction) relaxed up to 6 Å on each side of the interface, and the same atoms of each slab alone, for up to three pairs of endings. The values are those of the pair with the highest work of separation less what its two cuts cost in the potential. Band edges are those of the unstrained bulk crystals in HSE06, plus any spin–orbit shift from r²SCAN in VASP, lined up by the atoms' potentials in each slab's middle, and followed to the interface along any field there.", "check_against_measurements": {"summary": "The valence offsets were compared with published measurements on 103 pairs, whatever face was measured, and the conduction offsets on 40, many of them derived from measured gaps. They were 0.91 and 0.93 eV off (root mean square). Half of the valence offsets were within 0.38 eV, but 19 missed by over 1 eV, and the worst by 3.9 eV. Sorted afterwards, those with a face that is said to be made neutral by a partly filled plane, or with a warning of a field, did no better than predicting no change, and those with a gap of over 6 eV were about 1.2 eV off. The work and the dipole are unchecked. About a fifth of the library was added after this comparison: most of its magnets, ordered alloys and semimetals, every crystal of over 24 atoms, and those with Pr, Nd or a noble gas.", "properties": {"valence offset": {"bar": "missed, with a mean error in a change of 0.92 eV, against a bar of 0.35 and 1.76 for predicting no change", "least_change_taken_as_resolved": "0.95 eV"}, "conduction offset": {"bar": "missed, with a mean error in a change of 0.70 eV, against a bar of 0.35 and 1.42 for predicting no change", "least_change_taken_as_resolved": "0.95 eV"}}}, "known_limit": "Our DFT code often warns that a k-mesh, which is shifted off Γ, lacks the crystal's symmetry. For 107 bulk crystals with that warning, the HSE06 gaps were within 0.1 eV of VASP's. Its effect on the slabs is untested.", "warnings": ["Nothing tests whether the two crystals would react, or whether this interface could be grown. Other faces, endings or oxygen contents can give very different values."], "caution": "Some of these results are doubtful; see the notes after them.", "substrate": {"formula": "AgLaOS", "space_group": "P4/nmm", "lattice_lengths_A": [4.052, 4.052, 9.009], "face": "(102)", "cells_in_the_ending": 1, "outer_planes_before_relaxing": "AgO, S at 0.3 Å, La₂ at 0.8 Å, S at 1.2 Å", "hse06_gap_eV": 2.39, "spin_orbit_coupling_included": true, "bare_ionisation_energy_eV": 5.17, "bare_electron_affinity_eV": 2.78}, "film": {"formula": "Ca2PI", "space_group": "R-3m", "lattice_lengths_A": [4.289, 4.289, 22.14], "face": "(10-14)", "cells_in_the_ending": 1, "outer_planes_before_relaxing": "CaPI, Ca at 0.5 Å", "hse06_gap_eV": 2.32, "spin_orbit_coupling_included": true, "bare_ionisation_energy_eV": 4.42, "bare_electron_affinity_eV": 2.09}, "fit": "4 cells of Ca₂PI(10-14) on 3 of AgLaOS(102), with [04-4-1] along [20-1], in 147.3 Å² and 240 atoms; the film is strained by +0.1% and −3.4% in the plane and +1.0% along its normal", "values": {"valence_offset_eV": 0.6, "conduction_offset_eV": 0.54, "work_of_separation_J_per_m2": 0.74, "shortest_distance_across_A": 2.31, "interface_dipole_eV": -0.15, "alignment": "staggered (type II), with the lower conduction edge in AgLaOS and the higher valence edge in Ca₂PI"}, "standard_errors": {}, "definitions": {"valence_offset_eV": "The film's valence edge less the substrate's.", "conduction_offset_eV": "The film's conduction edge less the substrate's.", "work_of_separation_J_per_m2": "The energy to part the interface into two relaxed slabs, with the film still strained.", "shortest_distance_across_A": "The shortest distance between an atom of the substrate and one of the film.", "interface_dipole_eV": "How far joining raises the film's levels against the substrate's, from where a common vacuum level puts them."}, "search": ["the learned potential PET-MAD, with D3's dispersion, relaxed 32 placings, and has a work of separation of 0.77 J/m² for this one", "AgLaOS ends, before relaxing and in one cell of its face, in AgO, S at 0.3 Å, La₂ at 0.8 Å, S at 1.2 Å", "Ca₂PI ends, before relaxing and in one cell of its face, in CaPI, Ca at 0.5 Å"], "other_endings": [], "bonding": "shortest distance across 2.31 Å (Ca–O, the film's atom first); contacts within 1.17 times their covalent radii and 0.7 Å of both atoms' shortest: Ca–O 1.4 per nm² at 2.31–2.55 Å, P–Ag 1.4 per nm² at 2.31–2.50 Å, Ca–S 2.0 per nm² at 2.90–3.04 Å, Ca–Ag 1.4 per nm² at 3.54–3.62 Å, I–La 1.4 per nm² at 3.67–4.02 Å, Ca–La 1.4 per nm² at 3.87–4.07 Å", "structure": {"cell_A": [[0.0, 12.118, 0.0], [-12.156, 0.0, 0.0], [0.0, 0.0, 48.0]], "symbols": "Ag O S La La S Ag O Ag O S La La S Ag O Ag O S La La S Ag O Ag O S La La S Ag O Ag O S La La S Ag O Ag O S La La S Ag O Ag O S La La S Ag O Ag O S La La S Ag O Ag O S La La S Ag O Ag O S La La S Ag O Ag O S La La S Ag O Ag O S La La S Ag O Ag O S La La S Ag O Ag O S La La S Ag O Ag O S La La S Ag O Ag O S La La S Ag O Ag O S La La S Ag O Ag O S La La S Ag O Ca P I Ca Ca P I Ca Ca P I Ca Ca P I Ca Ca P I Ca Ca P I Ca Ca P I Ca Ca P I Ca Ca P I Ca Ca P I Ca Ca P I Ca Ca P I Ca Ca P I Ca Ca P I Ca Ca P I Ca Ca P I Ca Ca P I Ca Ca P I Ca Ca P I Ca Ca P I Ca Ca P I Ca Ca P I Ca Ca P I Ca Ca P I Ca", "substrate_atoms": 144, "positions_from_the_learned_potential_A": [[-8.1, 10.71, 6.84], [-8.1, 4.63, 6.54], [-8.1, 1.23, 6.8], [-8.1, 6.86, 7.27], [-6.08, 3.72, 7.27], [-6.08, 9.27, 7.4], [-6.08, 0.14, 7.99], [-6.08, 5.94, 8.02], [-8.1, 1.32, 9.5], [-8.1, 7.31, 9.53], [-8.1, 3.93, 9.84], [-8.11, 9.61, 10.17], [-6.08, 6.4, 10.38], [-6.08, 12.06, 10.65], [-6.08, 2.6, 11.01], [-6.08, 8.68, 10.98], [-8.1, 3.99, 12.49], [-8.1, 10.05, 12.49], [-8.1, 6.64, 12.84], [-8.1, 0.2, 13.18], [-6.08, 9.13, 13.32], [-6.08, 2.7, 13.66], [-6.08, 5.34, 14.0], [-6.08, 11.4, 14.0], [-8.1, 6.7, 15.51], [-8.1, 0.64, 15.51], [-8.1, 9.35, 15.85], [-8.1, 2.91, 16.19], [-6.08, 11.84, 16.33], [-6.08, 5.41, 16.67], [-6.08, 8.05, 17.01], [-6.08, 1.99, 17.01], [-8.35, 9.56, 18.75], [-8.12, 3.33, 18.51], [-8.11, 12.08, 18.8], [-8.1, 5.62, 19.12], [-6.1, 2.38, 19.33], [-6.1, 8.05, 19.63], [-5.96, 10.82, 19.92], [-6.1, 4.71, 19.97], [-8.36, 11.62, 21.26], [-8.08, 5.98, 21.51], [-7.99, 2.54, 22.03], [-8.17, 8.25, 22.15], [-6.09, 5.13, 22.24], [-6.16, 10.58, 22.47], [-6.72, 0.93, 23.57], [-6.12, 7.55, 23.08], [-4.05, 10.71, 6.84], [-4.05, 4.63, 6.54], [-4.05, 1.23, 6.8], [-4.05, 6.86, 7.27], [-2.03, 3.72, 7.27], [-2.02, 9.27, 7.4], [-2.02, 0.14, 7.99], [-2.03, 5.94, 8.02], [-4.05, 1.32, 9.5], [-4.05, 7.31, 9.53], [-4.05, 3.93, 9.84], [-4.05, 9.61, 10.17], [-2.03, 6.4, 10.38], [-2.02, 12.06, 10.65], [-2.03, 2.6, 11.01], [-2.03, 8.68, 10.98], [-4.05, 3.99, 12.49], [-4.05, 10.05, 12.49], [-4.05, 6.64, 12.84], [-4.05, 0.2, 13.18], [-2.03, 9.13, 13.32], [-2.03, 2.7, 13.66], [-2.03, 5.34, 14.0], [-2.03, 11.4, 14.0], [-4.05, 6.7, 15.51], [-4.05, 0.64, 15.51], [-4.05, 9.35, 15.85], [-4.05, 2.91, 16.19], [-2.03, 11.84, 16.33], [-2.03, 5.41, 16.67], [-2.03, 8.05, 17.01], [-2.03, 1.99, 17.01], [-3.94, 9.42, 18.55], [-4.05, 3.36, 18.48], [-4.0, 12.04, 18.84], [-4.07, 5.61, 19.12], [-2.05, 2.41, 19.3], [-1.99, 8.12, 19.69], [-2.06, 10.98, 20.3], [-2.01, 4.72, 19.99], [-4.26, 0.17, 21.96], [-4.11, 6.03, 21.51], [-4.12, 2.65, 21.57], [-4.08, 8.32, 22.04], [-2.03, 5.17, 22.26], [-2.28, 10.72, 22.88], [-3.63, 2.65, 23.84], [-2.07, 7.39, 22.84], [-12.15, 10.71, 6.84], [-12.15, 4.63, 6.54], [-12.15, 1.23, 6.8], [-0.0, 6.86, 7.27], [-10.13, 3.72, 7.27], [-10.13, 9.27, 7.4], [-10.13, 0.14, 7.99], [-10.13, 5.94, 8.02], [-0.0, 1.32, 9.5], [-12.16, 7.31, 9.53], [-12.15, 3.93, 9.84], [-0.0, 9.61, 10.17], [-10.13, 6.4, 10.38], [-10.13, 12.06, 10.65], [-10.13, 2.6, 11.01], [-10.13, 8.68, 10.98], [0.0, 3.99, 12.49], [0.0, 10.05, 12.49], [0.0, 6.64, 12.84], [0.0, 0.2, 13.18], [-10.13, 9.13, 13.32], [-10.13, 2.7, 13.66], [-10.13, 5.34, 14.0], [-10.13, 11.4, 14.0], [0.0, 6.7, 15.51], [0.0, 0.64, 15.51], [0.0, 9.35, 15.85], [0.0, 2.91, 16.19], [-10.13, 11.84, 16.33], [-10.13, 5.41, 16.67], [-10.13, 8.05, 17.01], [-10.13, 1.99, 17.01], [-12.1, 9.49, 18.69], [-12.15, 3.33, 18.54], [-0.06, 12.09, 18.83], [-12.15, 5.62, 19.12], [-10.11, 2.36, 19.29], [-10.16, 8.06, 19.74], [-11.25, 11.32, 20.88], [-10.13, 4.64, 19.99], [-1.1, 0.66, 22.56], [-12.12, 5.99, 21.52], [-12.14, 2.77, 22.56], [-12.13, 8.09, 22.36], [-10.11, 4.95, 22.22], [-10.15, 10.7, 22.91], [-10.07, 1.2, 22.74], [-10.01, 7.1, 23.12], [-5.3, 5.14, 41.41], [-5.61, 2.41, 41.3], [-8.62, 5.41, 41.46], [-11.91, 5.66, 41.06], [-5.45, 2.26, 38.48], [-8.72, 8.54, 38.23], [-5.69, 5.52, 38.2], [-8.95, 5.74, 38.0], [-8.6, 8.42, 35.4], [-8.83, 5.62, 35.14], [-5.79, 2.59, 35.14], [-9.06, 2.82, 34.87], [-8.7, 5.49, 32.29], [-5.89, 5.72, 32.02], [-8.93, 8.75, 32.02], [-6.12, 2.92, 31.75], [-5.79, 5.61, 29.18], [-6.0, 2.78, 28.97], [-9.07, 5.84, 28.92], [-6.25, 12.08, 28.61], [-5.89, 2.68, 26.2], [-0.17, 6.01, 25.49], [-9.21, 3.07, 25.77], [-9.57, 6.48, 25.29], [-2.26, 8.17, 41.41], [-2.57, 5.44, 41.3], [-5.58, 8.44, 41.46], [-8.87, 8.69, 41.06], [-2.41, 5.29, 38.48], [-5.68, 11.57, 38.23], [-2.65, 8.55, 38.2], [-5.91, 8.77, 38.0], [-5.56, 11.45, 35.4], [-5.79, 8.65, 35.14], [-2.75, 5.62, 35.14], [-6.02, 5.85, 34.87], [-5.66, 8.52, 32.29], [-2.85, 8.75, 32.02], [-5.89, 11.78, 32.02], [-3.08, 5.95, 31.75], [-2.74, 8.63, 29.19], [-2.94, 5.81, 28.94], [-5.99, 8.86, 28.99], [-3.19, 3.0, 28.81], [-2.92, 5.73, 26.15], [-9.01, 9.02, 25.85], [-6.17, 5.83, 25.89], [-6.32, 9.19, 25.0], [-11.38, 11.2, 41.41], [-11.69, 8.47, 41.3], [-2.54, 11.47, 41.46], [-5.83, 11.72, 41.06], [-11.53, 8.32, 38.48], [-2.64, 2.48, 38.23], [-11.77, 11.58, 38.2], [-2.87, 11.8, 38.0], [-2.52, 2.36, 35.4], [-2.75, 11.68, 35.14], [-11.86, 8.65, 35.14], [-2.98, 8.87, 34.87], [-2.62, 11.55, 32.29], [-11.97, 11.78, 32.02], [-2.85, 2.69, 32.02], [-0.04, 8.98, 31.75], [-11.84, 11.68, 29.17], [-12.06, 8.85, 28.91], [-2.98, 11.88, 28.93], [-0.13, 6.06, 28.49], [-11.93, 8.9, 26.14], [-6.08, 12.05, 25.76], [-3.21, 8.91, 25.96], [-3.29, 12.05, 25.36], [-8.34, 2.11, 41.41], [-8.65, 11.5, 41.3], [-11.65, 2.38, 41.46], [-2.79, 2.63, 41.06], [-8.49, 11.35, 38.48], [-11.76, 5.51, 38.23], [-8.73, 2.49, 38.2], [-11.99, 2.71, 38.0], [-11.63, 5.39, 35.4], [-11.87, 2.59, 35.14], [-8.82, 11.68, 35.14], [-12.1, 11.9, 34.87], [-11.74, 2.46, 32.29], [-8.93, 2.69, 32.02], [-11.97, 5.72, 32.02], [-9.16, 12.01, 31.75], [-8.83, 2.59, 29.16], [-9.04, 11.92, 28.88], [-12.09, 2.84, 28.92], [-9.19, 9.1, 28.63], [-8.94, 11.78, 25.93], [-2.98, 2.84, 26.04], [-0.06, 12.08, 25.96], [-0.24, 3.18, 25.38]], "relaxed_positions_A": [[-8.1, 10.71, 6.84], [-8.1, 4.63, 6.54], [-8.1, 1.23, 6.8], [-8.1, 6.86, 7.27], [-6.08, 3.72, 7.27], [-6.08, 9.27, 7.4], [-6.08, 0.14, 7.99], [-6.08, 5.94, 8.02], [-8.1, 1.32, 9.5], [-8.1, 7.31, 9.53], [-8.1, 3.93, 9.84], [-8.11, 9.61, 10.17], [-6.08, 6.4, 10.38], [-6.08, 12.06, 10.65], [-6.08, 2.6, 11.01], [-6.08, 8.68, 10.98], [-8.1, 3.99, 12.49], [-8.1, 10.05, 12.49], [-8.1, 6.64, 12.84], [-8.1, 0.2, 13.18], [-6.08, 9.13, 13.32], [-6.08, 2.7, 13.66], [-6.08, 5.34, 14.0], [-6.08, 11.4, 14.0], [-8.1, 6.7, 15.51], [-8.1, 0.64, 15.51], [-8.1, 9.35, 15.85], [-8.1, 2.91, 16.19], [-6.08, 11.84, 16.33], [-6.08, 5.41, 16.67], [-6.08, 8.05, 17.01], [-6.08, 1.99, 17.01], [-8.31, 9.53, 18.73], [-8.12, 3.34, 18.51], [-8.09, 12.07, 18.81], [-8.1, 5.63, 19.14], [-6.11, 2.38, 19.34], [-6.09, 8.06, 19.63], [-5.97, 10.8, 19.96], [-6.1, 4.72, 19.98], [-8.33, 11.69, 21.3], [-8.08, 5.99, 21.53], [-7.99, 2.53, 22.01], [-8.18, 8.27, 22.2], [-6.1, 5.13, 22.25], [-6.14, 10.62, 22.49], [-6.7, 1.0, 23.61], [-6.13, 7.57, 23.11], [-4.05, 10.71, 6.84], [-4.05, 4.63, 6.54], [-4.05, 1.23, 6.8], [-4.05, 6.86, 7.27], [-2.03, 3.72, 7.27], [-2.02, 9.27, 7.4], [-2.02, 0.14, 7.99], [-2.03, 5.94, 8.02], [-4.05, 1.32, 9.5], [-4.05, 7.31, 9.53], [-4.05, 3.93, 9.84], [-4.05, 9.61, 10.17], [-2.03, 6.4, 10.38], [-2.02, 12.06, 10.65], [-2.03, 2.6, 11.01], [-2.03, 8.68, 10.98], [-4.05, 3.99, 12.49], [-4.05, 10.05, 12.49], [-4.05, 6.64, 12.84], [-4.05, 0.2, 13.18], [-2.03, 9.13, 13.32], [-2.03, 2.7, 13.66], [-2.03, 5.34, 14.0], [-2.03, 11.4, 14.0], [-4.05, 6.7, 15.51], [-4.05, 0.64, 15.51], [-4.05, 9.35, 15.85], [-4.05, 2.91, 16.19], [-2.03, 11.84, 16.33], [-2.03, 5.41, 16.67], [-2.03, 8.05, 17.01], [-2.03, 1.99, 17.01], [-3.96, 9.43, 18.55], [-4.05, 3.36, 18.49], [-4.0, 12.03, 18.86], [-4.07, 5.61, 19.15], [-2.05, 2.41, 19.32], [-2.01, 8.12, 19.68], [-2.03, 10.95, 20.32], [-2.0, 4.72, 20.0], [-4.21, 0.19, 22.0], [-4.11, 6.03, 21.54], [-4.13, 2.67, 21.56], [-4.09, 8.32, 22.08], [-2.03, 5.16, 22.28], [-2.26, 10.7, 22.89], [-3.71, 2.61, 23.84], [-2.08, 7.39, 22.88], [-12.15, 10.71, 6.84], [-12.15, 4.63, 6.54], [-12.15, 1.23, 6.8], [-0.0, 6.86, 7.27], [-10.13, 3.72, 7.27], [-10.13, 9.27, 7.4], [-10.13, 0.14, 7.99], [-10.13, 5.94, 8.02], [-0.0, 1.32, 9.5], [-12.16, 7.31, 9.53], [-12.15, 3.93, 9.84], [-0.0, 9.61, 10.17], [-10.13, 6.4, 10.38], [-10.13, 12.06, 10.65], [-10.13, 2.6, 11.01], [-10.13, 8.68, 10.98], [0.0, 3.99, 12.49], [0.0, 10.05, 12.49], [0.0, 6.64, 12.84], [0.0, 0.2, 13.18], [-10.13, 9.13, 13.32], [-10.13, 2.7, 13.66], [-10.13, 5.34, 14.0], [-10.13, 11.4, 14.0], [0.0, 6.7, 15.51], [0.0, 0.64, 15.51], [0.0, 9.35, 15.85], [0.0, 2.91, 16.19], [-10.13, 11.84, 16.33], [-10.13, 5.41, 16.67], [-10.13, 8.05, 17.01], [-10.13, 1.99, 17.01], [-12.07, 9.48, 18.7], [-12.15, 3.33, 18.55], [-0.06, 12.08, 18.83], [-12.15, 5.62, 19.15], [-10.1, 2.36, 19.3], [-10.15, 8.05, 19.73], [-11.24, 11.33, 20.87], [-10.13, 4.64, 20.01], [-1.15, 0.67, 22.57], [-12.12, 6.01, 21.55], [-12.18, 2.77, 22.57], [-12.14, 8.1, 22.43], [-10.1, 4.95, 22.24], [-10.14, 10.71, 22.89], [-10.12, 1.22, 22.72], [-9.99, 7.09, 23.18], [-5.31, 5.16, 41.45], [-5.61, 2.43, 41.35], [-8.62, 5.42, 41.5], [-11.91, 5.67, 41.11], [-5.46, 2.28, 38.53], [-8.72, 8.55, 38.27], [-5.69, 5.54, 38.24], [-8.96, 5.75, 38.04], [-8.6, 8.44, 35.45], [-8.83, 5.63, 35.18], [-5.79, 2.6, 35.18], [-9.06, 2.83, 34.91], [-8.7, 5.51, 32.33], [-5.9, 5.74, 32.07], [-8.93, 8.77, 32.07], [-6.13, 2.94, 31.8], [-5.79, 5.62, 29.23], [-6.0, 2.79, 29.01], [-9.06, 5.85, 28.92], [-6.26, 12.1, 28.66], [-5.9, 2.69, 26.26], [-0.17, 6.03, 25.56], [-9.22, 3.08, 25.73], [-9.57, 6.48, 25.36], [-2.27, 8.19, 41.45], [-2.57, 5.46, 41.35], [-5.58, 8.45, 41.5], [-8.87, 8.7, 41.11], [-2.42, 5.3, 38.53], [-5.68, 11.58, 38.27], [-2.66, 8.57, 38.24], [-5.92, 8.78, 38.04], [-5.56, 11.47, 35.45], [-5.79, 8.66, 35.18], [-2.75, 5.63, 35.18], [-6.02, 5.86, 34.91], [-5.67, 8.54, 32.33], [-2.86, 8.77, 32.07], [-5.9, 11.8, 32.07], [-3.09, 5.97, 31.8], [-2.74, 8.64, 29.24], [-2.95, 5.82, 28.98], [-5.99, 8.86, 28.98], [-3.2, 3.01, 28.83], [-2.91, 5.75, 26.21], [-9.03, 9.04, 25.85], [-6.17, 5.82, 25.86], [-6.33, 9.2, 25.06], [-11.39, 11.22, 41.45], [-11.69, 8.49, 41.35], [-2.54, 11.48, 41.5], [-5.83, 11.73, 41.11], [-11.53, 8.33, 38.53], [-2.64, 2.49, 38.27], [-11.77, 11.6, 38.24], [-2.88, 11.81, 38.04], [-2.52, 2.38, 35.45], [-2.75, 11.69, 35.18], [-11.87, 8.66, 35.18], [-2.98, 8.89, 34.91], [-2.63, 11.57, 32.33], [-11.97, 11.8, 32.07], [-2.86, 2.71, 32.07], [-0.05, 8.99, 31.8], [-11.84, 11.69, 29.22], [-12.06, 8.86, 28.96], [-2.98, 11.89, 28.94], [-0.14, 6.07, 28.57], [-11.93, 8.9, 26.22], [-6.08, 12.06, 25.78], [-3.2, 8.91, 25.95], [-3.28, 12.06, 25.41], [-8.35, 2.13, 41.45], [-8.65, 11.52, 41.35], [-11.66, 2.39, 41.5], [-2.79, 2.64, 41.11], [-8.5, 11.36, 38.53], [-11.76, 5.52, 38.27], [-8.73, 2.51, 38.24], [-11.99, 2.72, 38.04], [-11.64, 5.41, 35.45], [-11.87, 2.6, 35.18], [-8.83, 11.69, 35.18], [-12.1, 11.92, 34.91], [-11.74, 2.48, 32.33], [-8.94, 2.71, 32.07], [-11.97, 5.74, 32.07], [-9.17, 12.02, 31.8], [-8.83, 2.61, 29.22], [-9.05, 11.93, 28.91], [-12.09, 2.85, 28.92], [-9.2, 9.12, 28.67], [-8.93, 11.8, 25.98], [-2.99, 2.86, 26.02], [-0.05, 12.08, 25.97], [-0.25, 3.19, 25.42]], "largest_force_eV_per_A": 0.065}, "notes_on_the_results": {"warnings": ["The interface has rearranged, moving an atom of Ag in AgLaOS by 2.3 Å. The work includes that, and another search could end elsewhere."]}, "run_times": ["structure search with the learned potential PET-MAD and D3 (240 atoms): 311 s on 16 vCPUs (Intel Xeon).", "r²SCAN+rVV10 potentials and edges of a bulk crystal in our DFT code, 2 runs (4 to 8 atoms): 6 to 13 s each on 16 vCPUs (AMD EPYC, Intel Xeon).", "HSE06 band edges of a bulk crystal in our DFT code, 2 runs (4 to 8 atoms): 7 to 17 s each on 16 vCPUs (AMD EPYC, Intel Xeon).", "r²SCAN+rVV10 relaxation of a slab in our DFT code, 3 runs (96 to 240 atoms): 136 to 1,590 s each on 16 vCPUs (AMD EPYC, Intel Xeon).", "r²SCAN+rVV10 single point of a slab in our DFT code, 3 runs (96 to 240 atoms): 56 to 455 s each on 16 vCPUs (AMD EPYC)."]}